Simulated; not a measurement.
{"material": "I4₁/amd Sn(110) on R-3c TeO₃(0001)", "family": "metals on semiconductors and insulators", "design": {"substrate": "TeO3", "film": "Sn", "fit": 1}, "method": "One abrupt interface between two stoichiometric slabs in vacuum, at 0 K, with the film strained to the substrate. Indices are on the axes of each space group's standard setting. Each crystal was relaxed beforehand in r²SCAN+rVV10 in VASP. The learned potential PET-MAD ranked its faces and endings, and with D3 chose the arrangement, and but for magnetic metals and some other magnets set the film's thinning and inner displacements and each slab's far face, which DFT holds as they are. r²SCAN+rVV10 in our DFT code (PAW, 480 eV, dipole correction) relaxed up to 6 Å on each side of the interface, and the same atoms of each slab alone, for up to three pairs of endings. The values are those of the pair with the highest work of separation less the cost of its two cuts, which is the potential's less what the bare slabs gain in DFT. Band edges are those of the unstrained bulk crystals in HSE06, plus any spin–orbit shift from r²SCAN in VASP, lined up by the atoms' potentials in each slab's middle, and followed to the interface along any field there.", "check_against_measurements": {"summary": "The barriers were compared with published measurements on 249 pairs, whatever face was measured and with a pair's two barriers related by its measured gap, and were 0.45 eV off for electrons and 0.53 for holes (root mean square), with the largest misses on wide gaps. Their differences between two substrates under one metal beat predicting none, though for electrons only narrowly without the gaps of over 5 eV, but those between two metals on one substrate didn't: they were 0.44 eV off against 0.38, though 70% of those measured at 0.2 eV or more had the right sign. The works were compared with those of 62 pairs, mostly from liquid drops on ceramics or glass and then raised by 28% (the median by which the solid metals' calculated surface energies exceed their liquids' measured surface tensions), and were 0.76 J/m² too high on average, most of all on nitrides, SiC and diamond, and their differences were worse than predicting none (1.04 against 0.54 J/m²). The dipole is unchecked. Where two metals' barriers were calculated to differ by 0.65 eV or more, the measured difference was typically a third of that, so a ranking of metals is the calculation's, and may not hold in real contacts. The 25 electron barriers that were calculated at 0.6 eV or less, with 1.5 eV or more for holes, were 0.5 eV too low on average. About a fifth of the library was added after this comparison: most of its magnets, ordered alloys and semimetals, every crystal of over 24 atoms, and those with Pr, Nd or a noble gas. Eleven electron barriers with those metals, seven of them Cr's, were then 0.77 eV off, or 0.43 without Cr on BN, which was 2.2 eV too low. Three more were stopped unfinished.", "properties": {"electron barrier": {"bar": "missed, with an error in a change of substrate of 0.63 eV, against a bar of 0.40 and 1.31 for predicting no change", "least_change_taken_as_resolved": "0.65 eV"}, "hole barrier": {"bar": "missed, with an error in a change of substrate of 0.80 eV, against a bar of 0.40 and 1.71 for predicting no change", "least_change_taken_as_resolved": "0.8 eV"}}, "failed": {"a barrier's change between two metals on one substrate": "an error of 0.44 eV, against a bar of 0.40 and 0.38 for predicting no change", "work of separation": "an error in a change of 1.04 J/m², against a bar of 0.45 and 0.54 for predicting no change"}}, "warnings": ["Nothing tests whether the two crystals would react, or whether this interface could be grown. Other faces, endings or oxygen contents can give very different values."], "caution": "Some of these results are doubtful; see the notes after them.", "substrate": {"formula": "TeO3", "space_group": "R-3c", "lattice_lengths_A": [4.883, 4.883, 13.041], "face": "(0001)", "cells_in_the_ending": 2, "outer_planes_before_relaxing": "O₃, Te₂ at 1.1 Å, O₆ at 2.2 Å", "hse06_gap_eV": 3.15, "r2scan_rvv10_gap_without_spin_orbit_coupling_eV": 2.13, "spin_orbit_coupling_included": true, "bare_ionisation_energy_eV": 8.61, "bare_electron_affinity_eV": 5.46}, "film": {"formula": "Sn", "space_group": "I4_1/amd", "lattice_lengths_A": [5.836, 5.836, 3.185], "face": "(110)", "cells_in_the_ending": 1, "outer_planes_before_relaxing": "Sn, Sn at 2.1 Å", "note": "The lattice lengths are the unstrained crystal's, and the bare levels the strained film's.", "bare_work_function_eV": 4.5}, "fit": "6 cells of Sn(110) on 4 of TeO₃(0001), with [1-10] along [01-10], in 82.6 Å² and 180 atoms; the film is strained by +2.5% and +2.2% in the plane and −1.5% along its normal", "values": {"electron_barrier_eV": -0.3, "hole_barrier_eV": 3.45, "work_of_separation_J_per_m2": 3.43, "shortest_distance_across_A": 2.0, "interface_dipole_eV": -0.66}, "standard_errors": {"work_of_separation_J_per_m2": 0.12, "electron_barrier_eV": 0.31, "hole_barrier_eV": 0.31, "interface_dipole_eV": 0.3, "shortest_distance_across_A": 0.01}, "definitions": {"electron_barrier_eV": "The substrate's conduction edge less the Fermi level.", "hole_barrier_eV": "The Fermi level less the substrate's valence edge.", "work_of_separation_J_per_m2": "The energy to part the interface into two relaxed slabs, with the film still strained.", "shortest_distance_across_A": "The shortest distance between an atom of the substrate and one of the film.", "interface_dipole_eV": "How far joining raises the film's levels against the substrate's, from where a common vacuum level puts them.", "standard_errors": "Rough allowances for tied endings, a field in a slab, charge in r²SCAN's bands or a semimetal's gap on the k-mesh. They aren't statistical, and leave out the method's own error."}, "search": ["the learned potential PET-MAD, with D3's dispersion, relaxed 32 placings of 2 pairs of endings, and has a work of separation of 3.17 J/m² for this one", "TeO₃(0001) is made neutral by a partly filled outer plane, and ends, before relaxing and in 2 cells of its face, in O₃, Te₂ at 1.1 Å, O₆ at 2.2 Å", "Sn ends, before relaxing and in one cell of its face, in Sn, Sn at 2.1 Å"], "other_endings": ["in the same DFT with TeO₃ ending in Te, O₆ at 1.1 Å, Te₂ at 2.2 Å, which ranks 0.42 J/m² behind: electron barrier −0.17 eV, hole barrier 3.32 eV, dipole −0.64 eV and work of separation 3.19 J/m² (its joined cell's furthest atom, of Te, moved 2.05 Å; less sure, for charge in r²SCAN's own bands, a negative barrier, states deep in a bare slab's gap, a rearranged joined cell and a slab that may have changed form)", "another pair of endings ties with the first, in this ranking or in the potential's alone, so its values could have come first"], "bonding": "shortest distance across 2.00 Å (Sn–O, the film's atom first); contacts within 1.17 times their covalent radii and 0.7 Å of both atoms' shortest: Sn–O 18.2 per nm² at 2.00–2.27 Å", "structure": {"cell_A": [[-7.325, 4.229, 0.0], [-4.883, -8.458, 0.0], [0.0, 0.0, 46.08]], "symbols": "O O O Te Te O O O O O O Te Te O O O O O O Te Te O O O O O O Te Te O O O O O O Te Te O O O O O O Te Te O O O O O O Te Te O O O O O O Te Te O O O O O O Te Te O O O O O O Te Te O O O O O O Te Te O O O O O O Te Te O O O O O O Te Te O O O O O O Te Te O O O O O O Te Te O O O O O O Te Te O O O O O O Te Te O O O O O O Te Te O O O Sn Sn Sn Sn Sn Sn Sn Sn Sn Sn Sn Sn Sn Sn Sn Sn Sn Sn Sn Sn Sn Sn Sn Sn Sn Sn Sn Sn Sn Sn Sn Sn Sn Sn Sn Sn", "substrate_atoms": 144, "positions_from_the_learned_potential_A": [[-0.73, 0.32, 7.36], [-2.09, -3.1, 7.17], [-5.44, -2.26, 6.8], [-4.75, -2.86, 8.35], [-7.47, 1.42, 8.33], [-5.72, -1.55, 9.42], [-8.05, -0.12, 9.28], [-5.76, 1.49, 9.35], [-0.87, -1.47, 9.46], [-3.13, -0.13, 9.2], [-3.25, -2.72, 9.53], [-7.31, -1.47, 10.51], [-2.43, -1.38, 10.6], [-6.47, 2.91, 11.6], [-4.15, 1.36, 11.6], [-6.47, -0.1, 11.59], [-4.03, -1.31, 11.62], [-1.7, -2.81, 11.64], [-1.59, -0.03, 11.63], [-9.75, -0.0, 12.75], [-4.9, -0.0, 12.74], [-3.32, -2.93, 13.83], [-5.57, -1.41, 13.83], [-3.32, 0.11, 13.83], [-5.76, 1.3, 13.83], [-8.01, 2.82, 13.83], [-8.2, 0.11, 13.83], [-4.88, -2.82, 14.92], [-7.32, 1.41, 14.92], [-4.01, 1.52, 16.0], [-1.76, 0.0, 16.0], [-4.01, -1.52, 16.0], [-1.56, -2.71, 16.0], [-6.64, 0.0, 16.0], [-6.45, 2.71, 16.0], [-7.32, -1.41, 17.09], [-2.44, -1.41, 17.09], [-8.2, -0.11, 18.18], [-3.13, -2.82, 18.18], [-0.88, -1.3, 18.18], [-3.32, -0.11, 18.18], [-5.57, 1.41, 18.18], [-5.76, -1.3, 18.18], [-2.44, -4.23, 19.27], [-4.88, 0.0, 19.27], [-1.56, 0.11, 20.35], [-6.64, 2.82, 20.35], [-8.89, 1.3, 20.35], [-6.45, 0.11, 20.35], [-4.2, -1.41, 20.35], [-4.01, 1.3, 20.35], [-4.88, -2.82, 21.42], [-7.32, 1.41, 21.42], [-5.72, -1.48, 22.56], [-8.09, 0.01, 22.55], [-5.73, 1.49, 22.57], [-8.15, 2.73, 22.6], [-3.18, 0.02, 22.6], [-3.31, -2.77, 22.6], [-7.35, -1.42, 23.56], [-2.43, -1.42, 23.62], [-6.44, 2.84, 24.81], [-4.14, 1.45, 24.83], [-6.58, -0.02, 24.69], [-3.99, -1.39, 24.86], [-1.71, -2.75, 24.92], [-1.63, -0.12, 24.9], [-9.75, -0.04, 25.81], [-4.99, -0.01, 25.69], [-6.04, -2.42, 27.99], [-4.65, 0.24, 28.63], [-7.57, 0.06, 27.59], [-3.17, -3.91, 7.36], [-4.53, -7.33, 7.17], [-7.88, -6.49, 6.8], [-7.19, -7.09, 8.35], [-9.91, -2.81, 8.33], [-8.16, -5.78, 9.42], [-10.49, -4.35, 9.28], [-8.2, -2.74, 9.35], [-3.31, -5.7, 9.46], [-5.57, -4.36, 9.2], [-5.7, -6.95, 9.53], [-4.87, 2.76, 10.51], [-4.87, -5.61, 10.6], [-8.91, -1.32, 11.6], [-6.59, -2.87, 11.6], [-8.91, -4.33, 11.59], [-6.47, -5.54, 11.62], [-4.14, -7.04, 11.64], [-4.03, -4.25, 11.63], [-12.19, -4.23, 12.75], [-7.34, -4.23, 12.74], [-5.76, -7.16, 13.83], [-8.01, -5.64, 13.83], [-5.76, -4.12, 13.83], [-8.2, -2.93, 13.83], [-10.45, -1.41, 13.83], [-10.64, -4.12, 13.83], [-7.32, -7.05, 14.92], [-9.77, -2.82, 14.92], [-6.45, -2.71, 16.0], [-4.2, -4.23, 16.0], [-6.45, -5.75, 16.0], [-4.01, -6.94, 16.0], [-9.08, -4.23, 16.0], [-8.89, -1.52, 16.0], [-9.77, -5.64, 17.09], [-4.88, -5.64, 17.09], [-10.64, -4.34, 18.18], [-5.57, -7.05, 18.18], [-3.32, -5.53, 18.18], [-5.76, -4.34, 18.18], [-8.01, -2.82, 18.18], [-8.2, -5.53, 18.18], [-4.88, -8.46, 19.27], [-7.32, -4.23, 19.27], [-4.01, -4.12, 20.35], [-9.08, -1.41, 20.35], [-11.33, -2.93, 20.35], [-8.89, -4.12, 20.35], [-6.64, -5.64, 20.35], [-6.45, -2.93, 20.35], [-7.32, -7.05, 21.42], [-9.78, -2.82, 21.42], [-8.14, -5.71, 22.59], [-10.5, -4.19, 22.61], [-8.21, -2.8, 22.58], [-10.61, -1.48, 22.59], [-5.62, -4.2, 22.59], [-5.75, -7.0, 22.59], [-9.74, -5.62, 23.61], [-4.9, -5.63, 23.62], [-8.88, -1.38, 24.81], [-6.61, -2.7, 24.83], [-8.94, -4.35, 24.92], [-6.42, -5.59, 24.84], [-4.12, -6.99, 24.84], [-4.08, -4.32, 24.87], [-12.16, -4.24, 25.8], [-7.29, -4.18, 25.87], [-8.03, -5.68, 27.82], [-8.92, -2.96, 27.5], [-6.05, 2.87, 27.71], [-3.68, 1.11, 39.28], [-5.91, 1.5, 37.35], [-4.49, -0.27, 35.27], [-5.21, 2.75, 33.12], [-3.18, 1.48, 31.45], [-6.47, 1.25, 28.82], [-11.41, -3.82, 39.28], [-1.44, 0.8, 37.35], [-7.34, 3.25, 35.27], [-5.6, -6.44, 33.25], [-11.18, -3.65, 31.08], [-2.61, 0.98, 28.55], [-6.94, -4.53, 39.28], [-9.17, -4.14, 37.35], [-7.75, -5.91, 35.27], [-8.51, -2.88, 32.95], [-6.41, -4.34, 31.18], [-9.46, -4.54, 28.7], [-9.78, -1.0, 39.28], [-4.69, -4.84, 37.35], [-10.6, -2.38, 35.27], [-3.98, -3.76, 33.26], [-9.49, -0.75, 30.97], [-4.51, -5.57, 29.22], [-5.31, -1.71, 39.28], [-7.54, -1.32, 37.35], [-6.12, -3.09, 35.27], [-6.78, -0.18, 33.24], [-4.89, -1.57, 31.53], [-7.79, -1.69, 28.65], [-8.16, 1.81, 39.28], [-3.07, -2.02, 37.35], [-8.97, 0.43, 35.27], [-2.37, -0.81, 33.19], [-7.8, 1.87, 31.34], [-4.23, -1.92, 28.69]], "relaxed_positions_A": [[-0.73, 0.32, 7.36], [-2.09, -3.1, 7.17], [-5.44, -2.26, 6.8], [-4.75, -2.86, 8.35], [-7.47, 1.42, 8.33], [-5.72, -1.55, 9.42], [-8.05, -0.12, 9.28], [-5.76, 1.49, 9.35], [-0.87, -1.47, 9.46], [-3.13, -0.13, 9.2], [-3.25, -2.72, 9.53], [-7.31, -1.47, 10.51], [-2.43, -1.38, 10.6], [-6.47, 2.91, 11.6], [-4.15, 1.36, 11.6], [-6.47, -0.1, 11.59], [-4.03, -1.31, 11.62], [-1.7, -2.81, 11.64], [-1.59, -0.03, 11.63], [-9.75, -0.0, 12.75], [-4.9, -0.0, 12.74], [-3.32, -2.93, 13.83], [-5.57, -1.41, 13.83], [-3.32, 0.11, 13.83], [-5.76, 1.3, 13.83], [-8.01, 2.82, 13.83], [-8.2, 0.11, 13.83], [-4.88, -2.82, 14.92], [-7.32, 1.41, 14.92], [-4.01, 1.52, 16.0], [-1.76, 0.0, 16.0], [-4.01, -1.52, 16.0], [-1.56, -2.71, 16.0], [-6.64, 0.0, 16.0], [-6.45, 2.71, 16.0], [-7.32, -1.41, 17.09], [-2.44, -1.41, 17.09], [-8.2, -0.11, 18.18], [-3.13, -2.82, 18.18], [-0.88, -1.3, 18.18], [-3.32, -0.11, 18.18], [-5.57, 1.41, 18.18], [-5.76, -1.3, 18.18], [-2.44, -4.23, 19.27], [-4.88, 0.0, 19.27], [-1.56, 0.11, 20.35], [-6.64, 2.82, 20.35], [-8.89, 1.3, 20.35], [-6.45, 0.11, 20.35], [-4.2, -1.41, 20.35], [-4.01, 1.3, 20.35], [-4.88, -2.82, 21.45], [-7.32, 1.4, 21.45], [-5.72, -1.5, 22.58], [-8.06, -0.03, 22.5], [-5.78, 1.54, 22.58], [-8.18, 2.68, 22.61], [-3.17, 0.01, 22.44], [-3.35, -2.71, 22.66], [-7.35, -1.45, 23.58], [-2.44, -1.35, 23.64], [-6.4, 2.94, 24.9], [-4.19, 1.29, 24.64], [-6.71, -0.04, 24.69], [-4.42, -1.17, 25.8], [-1.81, -2.86, 25.1], [-1.13, -0.04, 26.52], [-9.75, -0.19, 25.82], [-5.37, 0.44, 25.94], [-5.82, -2.65, 28.19], [-4.17, 0.09, 28.18], [-7.16, -0.09, 27.72], [-3.17, -3.91, 7.36], [-4.53, -7.33, 7.17], [-7.88, -6.49, 6.8], [-7.19, -7.09, 8.35], [-9.91, -2.81, 8.33], [-8.16, -5.78, 9.42], [-10.49, -4.35, 9.28], [-8.2, -2.74, 9.35], [-3.31, -5.7, 9.46], [-5.57, -4.36, 9.2], [-5.7, -6.95, 9.53], [-4.87, 2.76, 10.51], [-4.87, -5.61, 10.6], [-8.91, -1.32, 11.6], [-6.59, -2.87, 11.6], [-8.91, -4.33, 11.59], [-6.47, -5.54, 11.62], [-4.14, -7.04, 11.64], [-4.03, -4.25, 11.63], [-12.19, -4.23, 12.75], [-7.34, -4.23, 12.74], [-5.76, -7.16, 13.83], [-8.01, -5.64, 13.83], [-5.76, -4.12, 13.83], [-8.2, -2.93, 13.83], [-10.45, -1.41, 13.83], [-10.64, -4.12, 13.83], [-7.32, -7.05, 14.92], [-9.77, -2.82, 14.92], [-6.45, -2.71, 16.0], [-4.2, -4.23, 16.0], [-6.45, -5.75, 16.0], [-4.01, -6.94, 16.0], [-9.08, -4.23, 16.0], [-8.89, -1.52, 16.0], [-9.77, -5.64, 17.09], [-4.88, -5.64, 17.09], [-10.64, -4.34, 18.18], [-5.57, -7.05, 18.18], [-3.32, -5.53, 18.18], [-5.76, -4.34, 18.18], [-8.01, -2.82, 18.18], [-8.2, -5.53, 18.18], [-4.88, -8.46, 19.27], [-7.32, -4.23, 19.27], [-4.01, -4.12, 20.35], [-9.08, -1.41, 20.35], [-11.33, -2.93, 20.35], [-8.89, -4.12, 20.35], [-6.64, -5.64, 20.35], [-6.45, -2.93, 20.35], [-7.33, -7.04, 21.43], [-9.77, -2.82, 21.44], [-8.18, -5.7, 22.54], [-10.45, -4.2, 22.63], [-8.19, -2.77, 22.52], [-10.66, -1.51, 22.55], [-5.58, -4.23, 22.58], [-5.78, -7.01, 22.59], [-9.72, -5.64, 23.65], [-4.91, -5.68, 23.65], [-8.95, -1.46, 24.67], [-6.67, -2.74, 24.78], [-8.89, -4.45, 25.01], [-6.48, -5.65, 24.74], [-4.19, -7.01, 24.81], [-4.11, -4.37, 24.89], [-11.49, -4.1, 26.23], [-7.19, -4.26, 25.93], [-7.87, -5.85, 27.38], [-8.62, -3.13, 27.49], [-5.85, 2.79, 27.88], [-3.71, 1.23, 39.14], [-5.94, 1.62, 37.21], [-4.52, -0.15, 35.12], [-5.16, 3.01, 33.08], [-3.37, 1.44, 31.34], [-6.04, 1.05, 29.04], [-11.44, -3.7, 39.14], [-1.47, 0.92, 37.21], [-7.37, 3.38, 35.12], [-5.64, -6.52, 33.1], [-11.43, -3.81, 31.03], [-2.16, 0.9, 28.24], [-6.97, -4.41, 39.14], [-9.2, -4.01, 37.21], [-7.78, -5.79, 35.12], [-8.38, -2.71, 32.91], [-6.34, -4.35, 31.04], [-9.06, -4.76, 28.76], [-9.81, -0.88, 39.14], [-4.72, -4.72, 37.21], [-10.63, -2.26, 35.12], [-4.04, -3.76, 33.14], [-9.54, -0.79, 30.91], [-4.48, -5.74, 29.14], [-5.34, -1.59, 39.14], [-7.57, -1.2, 37.21], [-6.15, -2.97, 35.12], [-6.8, 0.22, 33.07], [-5.0, -1.38, 31.39], [-7.56, -1.83, 28.74], [-8.19, 1.94, 39.14], [-3.1, -1.9, 37.21], [-9.0, 0.56, 35.12], [-2.42, -0.88, 33.16], [-8.2, 1.95, 31.08], [-3.98, -2.01, 27.72]], "largest_force_eV_per_A": 0.059}, "notes_on_the_results": {"known_limit": "The crystals have begun to react or mix, which the values include, where atoms have lost at least half of their shortest bonds to their own crystal and are bonded to the other: 5 O of TeO₃ (from Te to Sn). Against measurements of liquid metals on crystals with a gap, this method's works of separation did worse than predicting no change. They are those of ideal, clean faces, and can be many times the measured ones, above all on diamond, SiC and nitrides. Our DFT code often warns that a k-mesh, which is shifted off Γ, lacks the crystal's symmetry. For 107 bulk crystals with that warning, the HSE06 gaps were within 0.1 eV of VASP's. Its effect on the slabs is untested.", "warnings": ["Alone, the slab of TeO₃ carries a field, by which its bare levels were moved 0.21 eV.", "Alone, the slab of TeO₃ has states deep in its gap, as a face that isn't fully reconstructed does. Its bare levels, the dipole and the work may therefore be far from a real surface's.", "The Fermi level has reached r²SCAN's own conduction band, whose carriers hold it back, so the barriers are less sure. The edges are read just behind the relaxed atoms.", "A negative barrier's size isn't reliable, since the edges were corrected after the charge had settled, and the k-mesh misses the band's extremum. It means that there is little or no barrier, and that the other is about the gap.", "The joined cell has rearranged, moving an atom of O in TeO₃ by 2.4 Å and an atom of Sn in Sn by 1.6 Å, and another search could end elsewhere.", "Alone, the slab of TeO₃ has rearranged, moving an atom of O by 2.7 Å. Its bare levels are that slab's, and the work is measured against it.", "In the joined cell, through much of the slab of Sn, some distances between neighbours have changed by about 0.4 Å beyond any strain, so it may no longer have the structure that is named."]}, "run_times": ["structure search with the learned potential PET-MAD and D3 (180 atoms): 899 s on 16 vCPUs (AMD EPYC).", "r²SCAN+rVV10 potentials and edges of a bulk crystal in our DFT code (8 atoms): 7 s on 16 vCPUs (Intel Xeon).", "HSE06 band edges of a bulk crystal in our DFT code (8 atoms): 11 s on 16 vCPUs (AMD EPYC).", "r²SCAN+rVV10 relaxation of a slab in our DFT code, 5 runs (36 to 180 atoms): 32 to 992 s each on 16 vCPUs (AMD EPYC, Intel Xeon).", "r²SCAN+rVV10 single point of a slab in our DFT code, 5 runs (36 to 180 atoms): 19 to 469 s each on 16 vCPUs (AMD EPYC, Intel Xeon)."]}